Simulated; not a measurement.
{"formula": "La5Pt2Al3", "space_group": "Cmcm", "property": "Bader charges", "method": {"name": "r²SCAN, with Bader's analysis of the density", "program": "our DFT code", "known_error": "In our tests on over 100 crystals, our DFT code's and VASP's mean charges of an element differed by 0.01 e in the median, and by about 0.3 e at most, in perchlorates, where our DFT code's match a calculation with all the electrons."}, "notes": ["Sites are numbered by element in the order of the structure's list, and are given only where an element's atoms differ by 0.05 e or more.", "A Bader charge is not an oxidation state: in a salt it's usually smaller, and in an alloy it also counts how the atoms share the space.", "Our own script averages the atoms' charges, and gives any maximum of the density on a bond between two like atoms of a non-metal or metalloid to those atoms.", "Electrons between the atoms, as in an electride, count as an atom's unless the density has a maximum there.", "The values leave out spin–orbit coupling."], "values": {"mean_charges_e": {"La": 1.06, "Pt": -2.55, "Al": -0.07}, "charges_of_unlike_sites_e": {"La1": 1.4, "La2": 1.12, "La3": 0.84, "Al1": 0.23, "Al2": -0.22}, "mean_basin_volumes_Å3": {"La": 27.3, "Pt": 31.6, "Al": 24.4}}, "structure": {"cell": {"a": 14.419, "b": 7.143, "c": 10.594}, "sites": [["La", "4c", 0, 0.1196, 0.25], ["La", "8e", 0.3698, 0, 0], ["La", "8g", 0.2148, 0.7609, 0.25], ["Pt", "8f", 0, 0.183, 0.5631], ["Al", "4c", 0, 0.6042, 0.25], ["Al", "8e", 0.1477, 0, 0]], "relaxed_in": "r²SCAN", "starting_structure": "a guess, made by putting other elements into another crystal's structure, and relaxing or resizing it with learned potentials"}, "ground_state": {"method": "r²SCAN", "program": "our DFT code", "energy_above_hull_meV_per_atom": 47, "magnetic_order": "none"}, "run_times": {"this_property": ["Our DFT code, r²SCAN single point with Bader charges (20 atoms, 192 k-points): 28 s on 16 vCPUs (Intel Xeon)."]}}